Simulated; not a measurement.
{"formula": "CrZr3Te8", "space_group": "R-3m", "property": "orbital make-up of the electronic states", "method": {"name": "r²SCAN+rVV10, with Löwdin's projections of the states", "program": "our DFT code", "known_error": "In our tests on 61 crystals, our DFT code and VASP agreed within 0.05 eV on a centre and 1 point on a share nine times in ten, but another choice of orbitals often changes a share by 10 to 60% of itself, and typically moves a centre by 0.1 eV, or by 0.3 for an early metal's d and 0.7 for a metal's p."}, "notes": ["Our DFT code projects the states on free atoms' orbitals, made orthogonal by Löwdin's method, and our own script averages over energy, so counts and shares are approximate.", "A shell's centre is the mean energy of the middle 80% of its filled states, over all its element's atoms, and its marks are the means around their 10% and 90% points. Its count includes its share of the bonds, so a formally empty shell has one too.", "Energies are from the Fermi level, and states are counted down to −17 eV. A shell may have gaps between its marks, so its centre is a mean and needn't be a level. Weight in a distant band can pull a mark far out, and the centre too.", "Densities of states are of both spins, and are converged to about 5%, except beside narrow peaks and in dips. Those at the Fermi level are averaged over about 0.1 eV, so beside a steep edge they take in its tail.", "The rest of the states lies in shells that aren't named, such as most elements' outer s, or in no orbital, as between the atoms. Most metals' empty p shells aren't projected on, so their neighbours' counts and shares take in part of that weight.", "These states are calculated without spin–orbit coupling, which would split Te 5p.", "The remaining notes are on the crystal's structure and ground state.", "r²SCAN+rVV10 can give a metal moments that are too large, or that the real one lacks, and can choose the wrong order."], "values": {"filled_shells": {"Cr 3d": {"electrons_per_atom": 4.9, "centre_eV": -1.93, "lower_mark_eV": -3.7, "upper_mark_eV": -0.9}, "Zr 4d": {"electrons_per_atom": 2.9, "centre_eV": null, "lower_mark_eV": null, "upper_mark_eV": -1.0}, "Te 5s": {"electrons_per_atom": 1.8, "centre_eV": -10.73, "lower_mark_eV": -11.4, "upper_mark_eV": -8.1}, "Te 5p": {"electrons_per_atom": 4.4, "centre_eV": -2.3, "lower_mark_eV": -3.9, "upper_mark_eV": -0.7}}, "states_at_the_fermi_level_per_eV_per_atom": 0.26, "mean_states_per_eV_per_atom_in_ranges_from_the_fermi_level": {"−1.5 to 0 eV": 0.76, "−0.3 to 0 eV": 0.32, "0 to 0.3 eV": 0.19, "0 to 1.5 eV": 0.4}, "shares_at_the_fermi_level_percent": {"Te 5p": 76, "Zr 4d": 17, "Cr 3d": 4, "Te 5s": 1, "the rest": 2}, "states_at_the_fermi_level_per_eV_per_atom_of_its_element": {"Cr 3d": 0.12, "Zr 4d": 0.18, "Te 5s": 0.003, "Te 5p": 0.29}}, "structure": {"cell": {"a": 7.837, "c": 20.821}, "sites": [["Cr", "3a", 0, 0, 0], ["Zr", "9e", 0.5, 0, 0], ["Te", "6c", 0, 0, 0.2468], ["Te", "18h", 0.1601, 0.8399, 0.0836]], "relaxed_in": "r²SCAN+rVV10", "starting_structure": "a guess, made by putting other elements into a known structure and scaling its cell"}, "ground_state": {"method": "r²SCAN+rVV10", "program": "our DFT code", "energy_above_hull_meV_per_atom": 43, "magnetic_order": "antiferromagnetic"}, "notes_on_the_results": {"notes": ["Part of Zr 4d lies far down, among the s bands, which pull its lower mark down to −7.3 eV, and can pull its centre too, which comes out at −2.49 eV, so neither is given as a value.", "Within 1.5 eV of the Fermi level the density of states, per eV and atom and averaged over about 0.1 eV, is highest (1.17) at −1.30 eV. Within 1.5 eV of the Fermi level it is lowest (0.13) at +0.40 eV.", "The remaining notes are on the crystal's structure and ground state.", "The crystal's relaxation began in space group C2/m with 12 atoms in the primitive cell, and ended within 0.03 Å of the higher symmetry of space group R-3m."]}, "run_times": {"this_property": ["Our DFT code, r²SCAN+rVV10 single point with density of states (24 atoms, 75 k-points, 432-point k-mesh for the density of states, spin-polarised): 5.7 min on 16 vCPUs (Intel Xeon)."]}}